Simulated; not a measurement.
{"property": "segregation of a dopant, solute or vacancy to a planar fault", "host": "GaAs", "host_structure": "zinc-blende", "fault": "extrinsic stacking fault on (1 1 1)", "guest": "Se on a site of As, at a charge of +1", "series": ["Guests on sites of As at the extrinsic stacking fault on (1 1 1) in zinc-blende GaAs"], "definition": "A segregation energy is that of the cell with the guest at a site, less that with it at the reference, 11.1 Å from the fault's middle. A negative one means that the fault binds the guest. The cell has a uniform background of opposite charge, and no free carriers. The record is for this charge alone, which needn't be the stable one. The fault is polar: in r²SCAN an electron's potential energy steps by +0.003 eV across it, as the height rises towards the cation face. So a positive guest lies 0.003 eV higher anywhere below the fault, until free carriers screen the step. Its energies are shifted to count from the crystal on the other side, with the repeated cell's own field taken out. Every method takes r²SCAN's step, so they agree more than they otherwise would. ", "method": "r²SCAN in VASP 6.6.1, with plane waves and PAW, in a fixed periodic cell of 168 sites, in which the faults lie 23 Å apart and the guest 13.9 Å from its images. The learned potential PET-MAD, which knows no charge, relaxed 24 starts, with the guest or its neighbours pushed off each site. r²SCAN relaxed every atom, from each ideal site, shaken and without symmetry. It took the PAW files As, Ga and Se, and our own optimiser moved the atoms. Any Bader charges are critic2's, on VASP's grid, and any moments are within the PAW spheres. The plane waves had a cutoff of 350 eV, with Gaussian smearing of 0.01 eV, and energies are taken to zero width. The k-mesh was 2×2×1, shifted off Γ. Each final structure was run with and without spin, unless it had closed shells and a gap of over 0.4 eV, and the lower state kept. HSE06 and PBEsol repeated the main sites as single points on r²SCAN's structures, at 350 and 350 eV. The structures were scaled by 1.002 for PBEsol, which brings the pure host to that functional's own volume. HSE06 began from r²SCAN's spin, at the one k-point (¼, ¼, ¼) and with a coarser grid for the orbitals, and its energies add r²SCAN's change from those to its own mesh and grid. There is no spin–orbit coupling, and no vibration or temperature. Neighbours are listed out to 3.00 Å, or to 1.22 times the nearest one's distance if that is more. The clean fault's and the perfect crystal's values are from smaller cells, with their own meshes and cutoffs. VASP's warning BRMIX is harmless where it comes from starting a charged cell with neutral atoms' densities.", "known_errors": "No segregation energy has been checked against a measurement. Wider or longer cells moved ten guests' energies by 0.003 eV (3%) on average, and at most by 0.019. A search with about three times the starts, and harder shakes, changed one of 32 cases drawn at random by over 0.01 eV: an interstitial H, by 0.08. None of those guests had a lone pair. Any checks and tests that are quoted were made in another program, our DFT code, on like cells. On 33 cases in semiconductors, the two programs' segregation energies differed on average by 0.005 eV (2%) in r²SCAN and 0.004 (2%) in HSE06, and at most by 0.04 of 1.5 eV.", "segregation_energy_on_the_site_nearest_the_fault's_middle_eV": {"r2SCAN": -0.004, "HSE06": -0.003, "PBEsol": -0.004}, "agreement": "Every method is within 0.01 of zero.", "lowest_site_near_the_fault": {"height_ang": -2.05, "segregation_energy_eV": {"r2SCAN": -0.024, "HSE06": -0.021, "PBEsol": -0.025}}, "sites": [{"height_ang": 1.23, "segregation_energy_eV": {"r2SCAN": -0.004, "HSE06": -0.003, "PBEsol": -0.004}, "r2SCAN": {"without_the_guest": {"stacking": "cubic", "neighbours_ang": "4 Ga at 2.457"}, "neighbours_ang": "4 Ga at 2.566", "move_off_the_site_ang": 0.0, "bader_charge_e": -0.7, "gap_on_a_mesh_that_misses_the_band_edges_eV": 1.71}}, {"height_ang": -2.05, "segregation_energy_eV": {"r2SCAN": -0.024, "HSE06": -0.021, "PBEsol": -0.025}, "r2SCAN": {"without_the_guest": {"stacking": "hexagonal", "neighbours_ang": "3 Ga at 2.457, 1 Ga at 2.469"}, "neighbours_ang": "3 Ga at 2.566, 1 Ga at 2.578", "move_off_the_site_ang": 0.0, "bader_charge_e": -0.7, "gap_on_a_mesh_that_misses_the_band_edges_eV": 1.67}}, {"height_ang": 4.52, "segregation_energy_eV": {"r2SCAN": -0.024, "HSE06": -0.022, "PBEsol": -0.024}, "r2SCAN": {"without_the_guest": {"stacking": "hexagonal", "neighbours_ang": "3 Ga at 2.457, 1 Ga at 2.470"}, "neighbours_ang": "3 Ga at 2.566, 1 Ga at 2.581", "move_off_the_site_ang": 0.0, "bader_charge_e": -0.7, "gap_on_a_mesh_that_misses_the_band_edges_eV": 1.64}}, {"height_ang": -5.34, "segregation_energy_eV": {"r2SCAN": -0.004}, "r2SCAN": {"without_the_guest": {"stacking": "cubic", "neighbours_ang": "4 Ga at 2.458"}, "neighbours_ang": "4 Ga at 2.567", "move_off_the_site_ang": 0.0, "bader_charge_e": -0.7, "gap_on_a_mesh_that_misses_the_band_edges_eV": 1.63}}, {"height_ang": -8.62, "segregation_energy_eV": {"r2SCAN": 0.003}, "r2SCAN": {"without_the_guest": {"stacking": "cubic", "neighbours_ang": "4 Ga at 2.456"}, "neighbours_ang": "4 Ga at 2.566", "move_off_the_site_ang": 0.0, "bader_charge_e": -0.7, "gap_on_a_mesh_that_misses_the_band_edges_eV": 1.62}}, {"height_ang": 11.07, "role": "the reference", "stands_at_eV": 0.0, "r2SCAN": {"without_the_guest": {"stacking": "cubic", "neighbours_ang": "4 Ga at 2.456"}, "neighbours_ang": "4 Ga at 2.566", "move_off_the_site_ang": 0.0, "bader_charge_e": -0.7, "gap_on_a_mesh_that_misses_the_band_edges_eV": 1.62}}], "clean_fault_r2SCAN": {"energy_mJ_per_m2": 49.5, "expansion_along_the_normal_ang": 0.04, "volume_for_each_site_ang3": 22.85}, "perfect_crystal_r2SCAN": {"space_group": "F-43m (216)", "unstrained_cell_to_which_the_indices_refer": {"a_ang": 5.672, "b_ang": 5.672, "c_ang": 5.672, "alpha": 90.0, "beta": 90.0, "gamma": 90.0}, "bulk_modulus_at_fixed_shape_and_sites_GPa": 74, "unstrained_gap_on_its_own_denser_mesh_eV": 0.98}, "structures_r2SCAN": {"about": "The atoms are those nearest the guest, in Å from it, with z along the fault's normal.", "cell_ang": [[12.032, -6.947, 0.0], [0.0, 13.893, 0.0], [0.0, 0.0, 22.962]], "at_a_height_of_1.23_ang": ["Se 0.000 0.000 0.000", "Ga -0.002 -0.001 -2.563", "Ga -2.093 1.209 0.865", "Ga 0.000 -2.417 0.864", "Ga 2.093 1.208 0.864", "As -0.001 2.333 -3.270", "As 2.019 -1.167 -3.270", "As -2.022 -1.167 -3.270", "As 1.998 3.487 -0.007", "As -2.020 -3.473 -0.007", "As -4.018 -0.013 -0.007", "As -1.998 3.487 -0.007", "As 4.019 -0.013 -0.007", "As 2.021 -3.474 -0.007", "As -2.003 1.158 3.311", "As 0.002 -2.314 3.311", "As 2.006 1.158 3.311", "Ga 0.002 0.001 4.128"], "at_the_reference": ["Se 0.000 0.000 0.000", "Ga 2.092 -1.208 0.857", "Ga -2.094 -1.209 0.859", "Ga -0.002 -0.002 -2.566", "Ga 0.000 2.419 0.858", "As 4.018 0.012 -0.010", "As 1.998 -3.486 -0.010", "As 2.019 3.475 -0.011", "As 1.998 -1.152 3.291", "As -1.999 -3.486 -0.010", "As -4.019 0.012 -0.010", "As -2.021 3.474 -0.010", "As 2.018 1.165 -3.276", "As -1.998 -1.152 3.293", "As 0.000 2.309 3.292", "As -0.001 -2.334 -3.275", "As -2.022 1.166 -3.274"]}, "run_times": ["r²SCAN relaxation of the perfect crystal, in VASP (2 atoms): 119 s on 16 vCPUs (AMD EPYC).", "r²SCAN relaxation of a fault, with single points of it and of the perfect crystal, in VASP, 2 runs (14 to 32 atoms): 444 to 1,032 s each on 32 vCPUs (AMD EPYC).", "a search of a guest's sites and forms on the learned potential PET-MAD (168 atoms): 70 s on 16 vCPUs (AMD EPYC).", "r²SCAN runs of the wide cell without a guest, in VASP, 2 runs (168 atoms): 538 to 2,397 s each on 32 vCPUs (AMD EPYC).", "r²SCAN relaxation and single point of a guest at one site, in VASP, 6 runs (168 atoms): 1,337 to 2,257 s each on 32 vCPUs (AMD EPYC, Intel Xeon).", "HSE06 single points on r²SCAN's structures, in VASP, 4 runs (168 atoms): 1,538 to 2,033 s each on 32 vCPUs (AMD EPYC, Intel Xeon).", "PBEsol search for the perfect crystal's volume, in VASP (2 atoms): 22 s on 16 vCPUs (Intel Xeon).", "PBEsol single points on r²SCAN's structures, in VASP, 4 runs (168 atoms): 146 to 262 s each on 32 vCPUs (AMD EPYC, Intel Xeon)."]}